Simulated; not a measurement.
{"property": "local vibrational modes of a defect", "host": "monoclinic ZrO₂", "formula": "ZrO2", "defect": "Cl on a site of O paired with Y on a site of Zr", "symbol": "Cl_O–Y_Zr", "charge": "+4", "space_group_of_the_host": "P2_1/c", "series": ["Local modes of Cl on a site of O paired with another defect, in monoclinic ZrO₂", "Local modes of Cl_O–Y_Zr in monoclinic ZrO₂, by charge", "Local modes of Cl_O–Y_Zr(+4) across hosts"], "method": "Every value is calculated by DFT, and not measured, in the plane-wave PAW program VASP 6.6.1, and is in the meta-GGA r²SCAN unless it's under another method's name. The cell has 144 sites, on the lattice of r²SCAN in our DFT code, with one mean-value k-point, a cutoff of 500 eV and the PAW files Cl_GW, O_GW_new, Y_sv and Zr_sv_GW. Its charge has a uniform background, and its forces no correction for that. Each run began with a rough one in PBEsol, from neutral atoms, whose mismatch in charge can set off a BRMIX warning there. The form and spin that it starts from were the lowest at this charge in HSE06, in a search of many sites, shapes and spins in our DFT code, on an earlier build, in which this charge is stable for some Fermi levels. That leaves out states whose carrier spreads into the host's bands. Such a search misses a lower form in about 4% of cases. r²SCAN relaxed that start, and moved the light atom (Cl#1) by ±0.02 Å along three axes. The other force constants began as the perfect supercell's in r²SCAN, with guessed springs for new bonds. Those that a local mode needs were then calculated, by further moves along it, until at least 95% of it lay along calculated moves. That analysis is by our own code. To compare methods, the GGAs PBEsol and RPBE were each set to relax the defect in that cell, and to move one light atom there along its stiffest axis. All keep that one lattice. Each method's own would change its values. There is no dispersion term, spin–orbit coupling, temperature or zero-point expansion of the lattice.", "lab_check": "For modes of heavier atoms, r²SCAN passed a check against 45 measured lines in semiconductors, with none in an oxide. It found no mode for one. Its harmonic values of the rest were 2.0% off on average and 9% at worst, and its changes between defects in one host were 8% off, with the right sign in 269 of the 270 that were over 3%. HSE06 was about 2% off, and PBEsol and RPBE 3 to 4% too low. Over both H and heavier atoms, 45 isotope shifts were 4.6% off. Most of the measured lines were read in abstracts, reviews and tables, and no mode in a gap of the host's bands was among them.", "known_error": "Most defects' modes in such crystals differ by under 3% between this cell and a smaller one. But among those for which the smaller was given up, as here, they differed by up to 15%, and no cell larger than this one was tried. Harder PAW files at 950 eV changed 115 defects' modes by 0.5% on average and 7% at most. Moving every atom changed three defects' by at most 0.2%. A mode near a band's edge can count as local in one cell and not in another, and one can be missed if it's weakly localised, above all in a gap, or if it lies mostly on a displaced neighbour. Under 1,000 cm⁻¹ HSE06's values, which come from its forces, are now and then rough. ", "definitions": "A local mode here lies outside the perfect crystal's phonon bands (over 1% above their top, or in a gap and 2.5% clear of them), and has at least 30% of its kinetic energy on the light atoms and their neighbours. The defect's other atoms may have modes of their own, which are given apart, and only where they were calculated and lie over 2% above the bands. The point group is that of the atoms within about 3 Å of the defect, to 0.05 Å. Modes that it makes degenerate are given as one, at their mean, since the cell's shape and its k-points can split them, and can lower the point group too. Wavenumbers are harmonic unless they're called anharmonic, and are for each element's commonest isotope. Whether a mode shows in infrared absorption or Raman scattering isn't calculated. A light atom's force constants and own wavenumbers are with every other atom held, along its three principal axes, and aren't lines of a spectrum. Its quartiles are those of the wavenumbers among which its kinetic energy along that axis is shared once all atoms move. Inside the host's bands these are rough, since they rest mostly on the perfect crystal's force constants, and are no sharp lines. A small v is a vacancy.", "notes": ["In the search this charge was not stable in r²SCAN, so it may not occur in equilibrium.", "In the search r²SCAN preferred a somewhat different structure, so in r²SCAN this one may be metastable.", "A smaller cell, of 72 sites, was tried first and given up. A light atom's bond came out 6.3% off the search's.", "In a cell of 72 sites with one k-point its structure, its electrons or its highest mode changed, so the methods aren't compared there, and HSE06 wasn't run.", "Its values may then still depend on the cell's size and the k-points."], "structure_in_r²SCAN": {"shape": "One Cl lies between the sites, with 4 O at 1.84 to 1.95 Å, 3 Zr at 2.55 to 3.08 Å and 1 Y at 3.05 Å. One Y lies on a 7-fold site of Zr, with 6 O at 2.15 to 2.30 Å and 1 Cl at 3.05 Å. A 3-fold site of O is empty, 3.58 Å from the Cl and 2.17 Å from the Y. Those two atoms are 3.05 Å apart.", "point_group": "C1", "atoms_Å": {"Cl#1": "0.000 0.000 0.000", "O#2": "-0.380 -1.633 0.756", "O#3": "-0.065 0.843 1.669", "O#4": "0.365 1.720 -0.814", "O#5": "0.021 -0.870 -1.749", "Zr#6": "-1.971 -0.237 1.600", "Zr#7": "1.961 0.172 -1.692", "Y#8": "1.426 2.461 1.092", "Zr#9": "-1.286 -2.544 -1.173"}, "largest_force_left_eV/Å": 0.009}, "electrons_in_r²SCAN": {"net_spin_μB": 0, "least_gap_within_one_spin_at_the_k_point_eV": 3.01, "energies_of_other_net_spins_above_it_unrelaxed_eV": {"2 μB": 3.07}}, "top_of_the_host's_phonon_bands_in_r²SCAN": "806 cm⁻¹, from the force constants of a perfect cell of 144 sites. Those lack the long-range field of the longest longitudinal optical waves, which may lie higher, or in a gap. Without that field a gap among the optical bands can also close, and a mode in it then isn't listed.", "local_modes": "In r²SCAN none was found about Cl#1, whose motion is shared among the host's own modes, or only weakly localised.", "light_atoms_in_r²SCAN": [{"atom": "Cl#1", "neighbours_Å": {"O#2": 1.839, "O#3": 1.871, "O#4": 1.938, "O#5": 1.954, "Zr#6": 2.55, "Zr#7": 2.596, "Y#8": 3.046, "Zr#9": 3.082}, "principal_axes": [{"axis": "-0.92 0.08 0.39", "force_constant_eV/Å²": 27.8, "own_wavenumber_cm⁻¹": 465, "quartiles_cm⁻¹": [370, 490, 520]}, {"axis": "-0.09 -1.00 0.01", "force_constant_eV/Å²": 16.3, "own_wavenumber_cm⁻¹": 356, "quartiles_cm⁻¹": [160, 340, 410]}, {"axis": "0.39 -0.03 0.92", "force_constant_eV/Å²": 14.3, "own_wavenumber_cm⁻¹": 333, "quartiles_cm⁻¹": [160, 270, 380]}]}], "own_wavenumber_of_Cl#1_along_its_stiffest_axis": {"by_method_cm⁻¹": {"r²SCAN": 465, "PBEsol": 450, "RPBE": 447}, "methods'_range_as_%_of_their_mean": 4.0}, "bonds_by_method_Å": {"mean from Cl#1 to O#2 and O#3": {"r²SCAN": 1.855, "PBEsol": 1.881, "RPBE": 1.912}}, "host_crystal": {"primitive_cell_Å": ["5.1534 0.0000 -0.0098", "0.0000 5.2249 0.0000", "-0.8617 0.0000 5.2606"], "supercell_matrices": {"144 sites": [[-1, -2, -1], [1, -2, 1], [-2, 1, 1]]}}, "run_times": ["r²SCAN relaxation, force constants and local modes, in VASP, in the small cell (72 atoms): 3,629 s on 16 vCPUs (AMD EPYC).", "r²SCAN relaxation, force constants and local modes, in VASP, in the main cell (144 atoms): 8,769 s on 16 vCPUs (AMD EPYC).", "r²SCAN relaxation and displacements, in VASP, in the small cell (72 atoms): 2,384 s on 16 vCPUs (Intel Xeon).", "PBEsol relaxation and displacements, in VASP, in the main cell (144 atoms): 2,600 s on 16 vCPUs (AMD EPYC).", "RPBE relaxation and displacements, in VASP, in the main cell (144 atoms): 3,886 s on 16 vCPUs (AMD EPYC).", "r²SCAN single point at another spin, in VASP, in the main cell (144 atoms): 524 s on 32 vCPUs (AMD EPYC)."]}